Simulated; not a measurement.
{"formula": "Gd2CI2", "space_group": "P-3m1", "property": "effective masses", "method": {"name": "r²SCAN+rVV10 without spin–orbit coupling or phonons, as the bare bands' conductivity masses, averaged over each edge's carriers at 300 K", "program": "The DFT code and BoltzTraP2 26.3.1", "known_error": "We have no test on magnets, whose masses depend strongly on the functional."}, "notes": ["A carrier's mass is the harmonic mean over directions.", "The distance to the next band is the least at one k-point, among the states within 0.1 eV of the edge.", "The masses are averaged over magnetic domains.", "Spin–orbit coupling on its heavy atoms can change the masses markedly.", "The moments are held in their order, which a real crystal may have lost at 300 K. Another order, even of nearly the same energy, can halve or double a heavy mass.", "The remaining notes are on the crystal's structure and ground state.", "With spin–orbit coupling a gap in r²SCAN+rVV10 is usually too narrow, so it needn't be nearer the real one than the gap without.", "r²SCAN+rVV10 can choose the wrong magnetic order, or give one to a crystal that really has none."], "caution": "The crystal's structure or ground state is in some doubt; see the notes after the results.", "structure": {"cell": {"a": 3.896, "c": 10.536}, "sites": [["Gd", "2d", "1/3", "2/3", 0.1266], ["C", "1a", 0, 0, 0], ["I", "2d", "1/3", "2/3", 0.6672]], "relaxed_in": "r²SCAN+rVV10", "starting_structure": "a guess, made by putting other elements into a known structure and scaling its cell"}, "values": {"electron_mass_mₑ": 0.59, "electron_masses_by_direction_mₑ": {"in the ab plane": 0.42, "along c": 4.0}, "electron_density_of_states_mass_mₑ": 1.6, "effective_density_of_conduction_states_at_300_K_per_cm3": 5.2e+19, "distance_to_the_next_conduction_band_of_its_spin_eV": 0.0, "hole_mass_mₑ": 0.99, "hole_masses_by_direction_mₑ": {"in the ab plane": 0.73, "along c": 3.8}, "hole_density_of_states_mass_mₑ": 1.5, "effective_density_of_valence_states_at_300_K_per_cm3": 4.8e+19, "distance_to_the_next_valence_band_of_its_spin_eV": 0.0}, "ground_state": {"method": "r²SCAN+rVV10", "program": "dft", "energy_above_hull_meV_per_atom": 52, "magnetic_order": "antiferromagnetic", "kind_of_order_is_decided_in_this_method": false}, "notes_on_the_results": {"notes": ["The magnetic cell is twice as large as the crystal's primitive cell. That folds the bands, so the next band can be the same one, brought from another wavevector.", "The remaining notes are on the crystal's structure and ground state.", "The magnetic order is undecided, since the lowest states are too close to rank with confidence.", "The gap depends on the order: in r²SCAN+rVV10 and on the same k-points, another state, with a net moment of 14.0 μB per formula unit, has a gap that is 0.53 eV narrower.", "At its size, the gap in r²SCAN+rVV10 is typically 20 to 40% too narrow, by our tests, and can be under half the real one."]}, "run_times": {"this_property": ["r²SCAN+rVV10 single point with band energies, 6 runs (10 atoms, 200 k-points, spin-polarised): from 24 s (bands at 59 k-points) to 60 s (bands at 320 k-points) on 16 vCPUs (Intel Xeon), summing to 4.0 min.", "BoltzTraP2, band interpolation and Boltzmann transport (10 atoms, 12 bands, 715 irreducible k-points): 28 s on 4 vCPUs (AMD EPYC).", "Together these used 65 vCPU-minutes."]}}